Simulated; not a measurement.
{"formula": "Mo3RuBe8", "space_group": "P3m1", "property": "plasma frequency and Fermi velocity", "method": {"name": "r²SCAN", "program": "The DFT code and BoltzTraP2 26.3.1", "known_error": "In our tests on 28 metals, its plasma frequencies missed the measured ones by 13% in the median and were mostly too high, most of all in the magnets Fe and FeSn, at 1.7 and 2.6 times the measured."}, "notes": ["BoltzTraP2 interpolated the bands from 523 irreducible k-points. The sums over the Fermi surface are at 300 K, without spin–orbit coupling. The plasma frequency is Drude's, unscreened. All electrons are taken to have one mean free path λ, which isn't calculated. Correlations that make electrons heavier are left out."], "values": {"plasma_frequency_eV": 3.74, "rms_fermi_velocity_1e5_m_per_s": 4.23, "resistivity_times_mean_free_path_1e-16_ohm_m2": 15.9, "lowest_plasma_frequency_eV": 3.64, "highest_plasma_frequency_eV": 3.93, "resistivity_times_mean_free_path_along_best_axis_1e-16_ohm_m2": 14.8, "resistivity_times_mean_free_path_along_worst_axis_1e-16_ohm_m2": 16.6}, "structure": {"cell": {"a": 4.403, "c": 7.206}, "sites": [["Mo", "1a", 0, 0, 0], ["Mo", "1a", 0, 0, 0.3743], ["Mo", "1b", "1/3", "2/3", 0.5016], ["Ru", "1b", "1/3", "2/3", 0.8736], ["Be", "1c", "2/3", "1/3", 0.4431], ["Be", "1c", "2/3", "1/3", 0.9392], ["Be", "3d", 0.4975, 0.5025, 0.1861], ["Be", "3d", 0.8362, 0.1638, 0.6913]], "relaxed_in": "r²SCAN", "starting_structure": "a guess, made by putting other elements into another crystal's structure, and relaxing or resizing it with learned potentials"}, "ground_state": {"method": "r²SCAN", "program": "dft", "energy_above_hull_meV_per_atom": 5, "magnetic_order": "none"}, "notes_on_the_results": {"notes": ["The plasma frequency is 3.64 eV in the ab plane and 3.93 along c, with a root mean square of 3.74. On their own k-mesh, these sums have 0.30 states per eV and atom at the Fermi level.", "The resistivity times λ is 16.6 × 10⁻¹⁶ Ω m² in the ab plane and 14.8 along c, with a harmonic mean of 15.9."]}, "run_times": {"this_property": ["r²SCAN single point with band energies (12 atoms, 450 k-points, bands at 82 k-points): 9 s on 4 vCPUs (AMD EPYC).", "r²SCAN single point with band energies, 4 runs (12 atoms, 450 k-points): from 5 s (bands at 211 k-points) to 9 s (bands at 523 k-points) on 16 vCPUs (AMD EPYC), summing to 30 s.", "BoltzTraP2, band interpolation and Boltzmann transport, 3 runs (12 atoms, 6 bands): from 4 s (82 irreducible k-points) to 6 s (523 irreducible k-points) on 4 vCPUs (AMD EPYC), summing to 15 s.", "Together these used 9.6 vCPU-minutes."]}}